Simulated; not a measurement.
{"formula": "InSe2O5F", "space_group": "C222_1", "property": "band gap", "method": {"name": "HSE06, without phonons or spin–orbit coupling, but for the values that name the coupling", "program": "dft", "known_error": "In our tests on crystals other than halides to which it gave 4 to 6 eV, HSE06 missed 14 measured band gaps by 0.4 eV on average, nearly always too narrow, and 28 edges of absorption by as much, either way."}, "notes": ["HSE06's band edges were sought on its k-mesh, at points where the ground state's bands lie at or near their edges, and where its own levels pointed to a narrower gap. So a place that symmetry doesn't fix is usually taken from those bands, and is only rough.", "Coordinates of k are in the reciprocal axes of the conventional cell."], "structure": {"cell": {"a": 7.195, "b": 11.525, "c": 12.822}, "sites": [["In", "8c", 0.1434, 0.1046, 0.3779], ["Se", "8c", 0.0697, 0.2541, 0.6042], ["Se", "8c", 0.2047, 0.4665, 0.3496], ["O", "8c", 0.0169, 0.228, 0.4786], ["O", "8c", 0.0684, 0.0248, 0.8781], ["O", "8c", 0.1285, 0.4044, 0.5795], ["O", "8c", 0.1412, 0.2719, 0.8428], ["O", "8c", 0.1942, 0.4973, 0.2227], ["F", "4a", 0.7481, 0, 0], ["F", "4b", 0, 0.1816, 0.25]], "relaxed_in": "r²SCAN", "starting_structure": "a guess, made by putting other elements into another crystal's structure, and relaxing or resizing it with learned potentials"}, "values": {"band_gap_eV": 4.79, "gap_type": "indirect", "valence_top_at": "zone-boundary point k = (0.5, 0.5, 0)", "conduction_bottom_at": "zone-boundary point k = (0, 1, 0)", "least_direct_gap_eV": 4.98, "least_direct_gap_at": "near k = (0.16, 0.98, 0)", "band_gap_with_spin_orbit_eV": 4.78}, "ground_state": {"method": "r²SCAN", "program": "dft", "energy_above_hull_meV_per_atom": 0, "band_gap_eV": 3.82, "magnetic_order": "none"}, "notes_on_the_results": {"notes": ["The gap with spin–orbit coupling is HSE06's, less the 0.01 eV that the coupling takes from the gap in r²SCAN on this structure."]}, "run_times": {"this_property": ["HSE06 single point with band energies (36 atoms, 16 k-points, bands at 4 k-points): 55 s on 16 vCPUs (AMD EPYC).", "r²SCAN+SOC single point with band energies (36 atoms, 16 k-points, with a search for the band edges over many further k-points): 2.7 min on 16 vCPUs (AMD EPYC).", "Together these used 57 vCPU-minutes.", "Of these, the runs added for a study of the band edges with spin–orbit coupling (methods run: r²SCAN+SOC) used 43 vCPU-minutes.", "A calculation may also rest on runs that weren't added for it."]}}